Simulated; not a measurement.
{"series": "Reactions of CrO2Cl2 in the gas: [3+2] addition at Cr–O", "what_changes": "the other molecule", "about": "These values are gathered from the members' own records, and the series may have further members that aren't given here. A pair of members is compared in the methods that have both. The methods disagree on it if two put it in opposite orders, each by more than any stated margin, and it's otherwise too close to tell if one is within that margin. Signs are counted likewise. A percentage is null where the mean size is within the margin. Agreement between methods doesn't show that they're right.", "quantities": [{"quantity": "the reaction's enthalpy at 298 K, in kJ/mol", "methods_and_checks": ["Single points in def2-TZVPD in PySCF, on ωB97X-D3(BJ) structures (or in a few cases ωB97X-V's) that the learned potential OrbMol-v2 proposed, with harmonic thermal terms. Each is one reaction of free molecules in the gas, which was listed by rule, and the pair may react faster in another way. Against measurements on small molecules, ωB97M-V missed three of our five marks. Its reaction enthalpies are off by 7 kJ/mol on average (8%) in 27 cases with no transition metal, which passed, and by 20 (24%) in 14 with one, which missed. Its 16 rates of abstraction are off threefold on average, which passed. Its 12 other rates are off twentyfold, and their changes between like cases by 106%, which missed. The worst are its only two of transition metals: Ti(NMe2)4 with NH3 is ten million times too slow, for no known reason, and Fe(CO)4 with H2, which changes spin, 20,000 times too fast. Its 20 activation energies are off by 7 kJ/mol (42%), which missed. In that order CCSD(T), which lacks that Ti case, is off by 6%, 16%, elevenfold, eightfold and 21%. Four more cases have no calculated rate. Nearly all the rates are of silanes and germanes, and none is of Mo, W, Ru, Rh or Ir, nor of an exchange between centres, a silylation, an addition to an oxo or a transfer of O."], "members": [{"member": "CrO2Cl2 + CH3OH → Cr(OHCH2O)(OH)Cl2 (Cr(OHCH2O)(OH)Cl2 as a triplet)", "ωB97M-V": -251.8, "PW6B95-D3(BJ)": -233.0, "PBE0-D3(BJ)": -232.7, "r²SCAN-D4": -147.8}, {"member": "CrO2Cl2 + CH4 → Cr(CH3O)(OH)Cl2 (Cr(CH3O)(OH)Cl2 as a triplet)", "note": "Its own record has doubts.", "ωB97M-V": -179.7, "PW6B95-D3(BJ)": -163.4, "PBE0-D3(BJ)": -164.2, "r²SCAN-D4": -71.8}, {"member": "CrO2Cl2 + H2 → Cr(OH)2Cl2 (Cr(OH)2Cl2 as a triplet)", "note": "Its own record has doubts.", "ωB97M-V": -274.2, "PW6B95-D3(BJ)": -253.8, "PBE0-D3(BJ)": -257.5, "r²SCAN-D4": -160.7}, {"member": "CrO2Cl2 + HCHO → Cr(HCOO)(OH)Cl2 (Cr(HCOO)(OH)Cl2 as a triplet)", "note": "Its own record has doubts.", "ωB97M-V": -310.7, "PW6B95-D3(BJ)": -295.2, "PBE0-D3(BJ)": -296.5, "r²SCAN-D4": -215.9}, {"member": "CrO2Cl2 + NH3 → Cr(NH2O)(OH)Cl2 (Cr(NH2O)(OH)Cl2 as a triplet)", "note": "Its own record has doubts.", "ωB97M-V": -103.3, "PW6B95-D3(BJ)": -87.6, "PBE0-D3(BJ)": -90.3, "r²SCAN-D4": 0.1}, {"member": "CrO2Cl2 + Si2H6 → Cr(SiH3O)2Cl2 (Cr(SiH3O)2Cl2 as a triplet)", "note": "Its own record has doubts.", "ωB97M-V": -463.9, "PW6B95-D3(BJ)": -440.9, "PBE0-D3(BJ)": -421.4, "r²SCAN-D4": -342.5}, {"member": "CrO2Cl2 + SiH4 → Cr(SiH3O)(OH)Cl2 (Cr(SiH3O)(OH)Cl2 as a triplet)", "note": "Its own record has doubts.", "ωB97M-V": -359.7, "PW6B95-D3(BJ)": -341.7, "PBE0-D3(BJ)": -336.8, "r²SCAN-D4": -248.2}], "agreement": {"margin": 4.0, "all methods": {"on_each_member's_sign": {"agree": 6, "disagree": 0, "too_close_to_tell": 1}, "on_each_pair's_order": {"agree": 21, "disagree": 0}}, "PW6B95-D3(BJ) against ωB97M-V": {"on_each_member's_sign": {"agree": 7, "disagree": 0}, "on_each_pair's_order": {"agree": 21, "disagree": 0}, "mean_difference": 18.2, "mean_absolute_difference_as_percent_of_the_mean_size": 6.6, "mean_absolute_difference_in_changes_between_members_as_percent_of_their_mean_size": 2.3}, "PBE0-D3(BJ) against ωB97M-V": {"on_each_member's_sign": {"agree": 7, "disagree": 0}, "on_each_pair's_order": {"agree": 21, "disagree": 0}, "mean_difference": 20.6, "mean_absolute_difference_as_percent_of_the_mean_size": 7.4, "mean_absolute_difference_in_changes_between_members_as_percent_of_their_mean_size": 7.3}, "r²SCAN-D4 against ωB97M-V": {"on_each_member's_sign": {"agree": 6, "disagree": 0, "too_close_to_tell": 1}, "on_each_pair's_order": {"agree": 21, "disagree": 0}, "mean_difference": 108.0, "mean_absolute_difference_as_percent_of_the_mean_size": 38.9, "mean_absolute_difference_in_changes_between_members_as_percent_of_their_mean_size": 7.2}}}]}